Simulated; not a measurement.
{"material": "P6₃/mmc SrAgP(10-10) on F-43m SiGe(110)", "family": "junctions of semiconductors and insulators", "design": {"substrate": "SiGe", "film": "SrAgP", "fit": 1}, "method": "One abrupt interface between two stoichiometric slabs in vacuum, at 0 K, with the film strained to the substrate. Indices are on the axes of each space group's standard setting. Each crystal was relaxed beforehand in r²SCAN+rVV10 in VASP. The learned potential PET-MAD ranked its faces and endings, and with D3 chose the arrangement, and but for magnetic metals and some other magnets set the film's thinning and inner displacements and each slab's far face, which DFT holds as they are. r²SCAN+rVV10 in our DFT code (PAW, 480 eV, dipole correction) relaxed up to 6 Å on each side of the interface, and the same atoms of each slab alone, for up to three pairs of endings. The values are those of the pair with the highest work of separation less the cost of its two cuts, which is the potential's less what the bare slabs gain in DFT. Band edges are those of the unstrained bulk crystals in HSE06, plus any spin–orbit shift from r²SCAN in VASP, lined up by the atoms' potentials in each slab's middle, and followed to the interface along any field there.", "check_against_measurements": {"summary": "The valence offsets were compared with published measurements on 103 pairs, whatever face was measured, and the conduction offsets on 40, many of them derived from measured gaps. They were 0.91 and 0.93 eV off (root mean square). Half of the valence offsets were within 0.38 eV, but 19 missed by over 1 eV, and the worst by 3.9 eV. Sorted afterwards, those with a face that is said to be made neutral by a partly filled plane, or with a warning of a field, did no better than predicting no change, and those with a gap of over 6 eV were about 1.2 eV off. The work and the dipole are unchecked. About a fifth of the library was added after this comparison: most of its magnets, ordered alloys and semimetals, every crystal of over 24 atoms, and those with Pr, Nd or a noble gas.", "properties": {"valence offset": {"bar": "missed, with a mean error in a change of 0.92 eV, against a bar of 0.35 and 1.76 for predicting no change", "least_change_taken_as_resolved": "0.95 eV"}, "conduction offset": {"bar": "missed, with a mean error in a change of 0.70 eV, against a bar of 0.35 and 1.42 for predicting no change", "least_change_taken_as_resolved": "0.95 eV"}}}, "known_limit": "Our DFT code often warns that a k-mesh, which is shifted off Γ, lacks the crystal's symmetry. For 107 bulk crystals with that warning, the HSE06 gaps were within 0.1 eV of VASP's. Its effect on the slabs is untested.", "warnings": ["Nothing tests how far the two crystals would react in time, or whether this interface could be grown. Other faces, endings or oxygen contents can give very different values."], "caution": "Some of these results are doubtful; see the notes after them.", "substrate": {"formula": "SiGe", "space_group": "F-43m", "lattice_lengths_A": [5.53, 5.53, 5.53], "face": "(110)", "cells_in_the_ending": 1, "outer_planes_before_relaxing": "SiGe, SiGe at 2.0 Å", "on_the_relaxed_bare_face": "each element's outermost atom lies at a depth of 0.0 Å for Ge and 0.8 Å for Si", "hse06_gap_eV": 1.01, "r2scan_rvv10_gap_without_spin_orbit_coupling_eV": 0.72, "spin_orbit_coupling_included": true, "bare_ionisation_energy_eV": 5.14, "bare_electron_affinity_eV": 4.13}, "film": {"formula": "SrAgP", "space_group": "P6_3/mmc", "lattice_lengths_A": [4.394, 4.394, 8.251], "face": "(10-10)", "cells_in_the_ending": 1, "outer_planes_before_relaxing": "Ag, P at 1.3 Å, Sr₂ at 2.5 Å", "on_the_relaxed_bare_face": "each element's outermost atom lies at a depth of 0.0 Å for Ag, 1.0 Å for P and 2.3 Å for Sr", "note": "The lattice lengths are the unstrained crystal's, and the bare levels the strained film's.", "hse06_gap_eV": 0.94, "r2scan_rvv10_gap_without_spin_orbit_coupling_eV": 0.6, "spin_orbit_coupling_included": true, "bare_ionisation_energy_eV": 3.56, "bare_electron_affinity_eV": 2.62}, "fit": "3 cells of SrAgP(10-10) on 5 of SiGe(110), with [1-21-3] along [1-11], in 108.1 Å² and 238 atoms; the film is strained by +2.5% and −3.0% in the plane and +0.4% along its normal", "values": {"valence_offset_eV": 0.13, "conduction_offset_eV": 0.07, "work_of_separation_J_per_m2": 1.23, "shortest_distance_across_A": 2.25, "interface_dipole_eV": -1.44, "alignment": "between types I and II, as the two conduction edges are nearly level"}, "standard_errors": {}, "definitions": {"valence_offset_eV": "The film's valence edge less the substrate's.", "conduction_offset_eV": "The film's conduction edge less the substrate's.", "work_of_separation_J_per_m2": "The energy to part the interface into two relaxed slabs, with the film still strained.", "shortest_distance_across_A": "The shortest distance between an atom of the substrate and one of the film.", "interface_dipole_eV": "How far joining raises the film's levels against the substrate's, from where a common vacuum level puts them."}, "search": ["the learned potential PET-MAD, with D3's dispersion, relaxed 32 placings, and has a work of separation of 1.31 J/m² for this one", "SiGe ends, before relaxing and in one cell of its face, in SiGe, SiGe at 2.0 Å", "SrAgP ends, before relaxing and in one cell of its face, in Ag, P at 1.3 Å, Sr₂ at 2.5 Å", "the far face of SiGe, away from the interface, is capped with hydrogen, which the count of atoms includes"], "other_endings": [], "bonding": "shortest distance across 2.25 Å (P–Si, the film's atom first); contacts within 1.17 times their covalent radii and 0.7 Å of both atoms' shortest: P–Si 1.8 per nm² at 2.25–2.28 Å, Ag–Si 1.8 per nm² at 2.39–2.60 Å, P–Ge 0.9 per nm² at 2.50 Å, Ag–Ge 3.7 per nm² at 2.58–3.03 Å, Sr–Ge 3.7 per nm² at 3.11–3.32 Å, Sr–Si 1.8 per nm² at 3.17–3.24 Å", "structure": {"cell_A": [[-7.821, 5.53, 0.0], [-3.911, -11.061, 0.0], [0.0, 0.0, 60.48]], "symbols": "Ge Si Ge Si Ge Si Ge Si Ge Si Ge Si Ge Si Ge Si Ge Si Ge Si Ge Si Ge Si H H Ge Si Ge Si Ge Si Ge Si Ge Si Ge Si Ge Si Ge Si Ge Si Ge Si Ge Si Ge Si H H Ge Si Ge Si Ge Si Ge Si Ge Si Ge Si Ge Si Ge Si Ge Si Ge Si Ge Si Ge Si H H Ge Si Ge Si Ge Si Ge Si Ge Si Ge Si Ge Si Ge Si Ge Si Ge Si Ge Si Ge Si H H Ge Si Ge Si Ge Si Ge Si Ge Si Ge Si Ge Si Ge Si Ge Si Ge Si Ge Si Ge Si H H Ag P Sr Sr Ag P Ag P Sr Sr Ag P Ag P Sr Sr Ag P Ag P Sr Sr Ag P Ag P Sr Sr Ag P Ag P Sr Sr P Ag Ag P Sr Sr Ag P Ag P Sr Sr Ag P Ag P Sr Sr Ag P Ag P Sr Sr Ag P Ag P Sr Sr Ag P Ag P Sr Sr P Ag Ag P Sr Sr Ag P Ag P Sr Sr Ag P Ag P Sr Sr Ag P Ag P Sr Sr Ag P Ag P Sr Sr Ag P Ag P Sr Sr P Ag", "substrate_atoms": 130, "positions_from_the_learned_potential_A": [[-5.86, -2.78, 7.84], [-3.9, -4.13, 7.83], [-7.81, -5.53, 9.76], [-5.86, -1.38, 9.76], [-5.86, -2.76, 11.72], [-7.82, -4.15, 11.71], [-7.82, -5.53, 13.67], [-5.87, -1.38, 13.67], [-5.87, -2.77, 15.63], [-7.82, -4.15, 15.63], [-7.82, -0.0, 17.58], [-5.87, -1.38, 17.58], [-5.87, -2.77, 19.54], [-7.82, -4.15, 19.54], [-7.82, -5.53, 21.49], [-5.87, -1.38, 21.49], [-5.87, -2.77, 23.45], [-7.82, -4.15, 23.45], [-7.84, -5.54, 25.38], [-5.85, -1.37, 25.37], [-5.84, -2.73, 27.33], [-7.83, -4.06, 27.24], [-7.86, -5.21, 29.27], [-5.72, -1.37, 29.31], [-5.86, -1.89, 6.59], [-3.9, -5.01, 6.62], [-5.86, 2.75, 7.84], [-3.9, 1.4, 7.83], [-7.81, 0.0, 9.76], [-9.77, -6.91, 9.76], [-5.86, 2.77, 11.72], [-7.82, 1.38, 11.71], [-7.82, -0.0, 13.67], [-5.87, 4.15, 13.67], [-5.87, 2.77, 15.63], [-7.82, 1.38, 15.63], [-7.82, 5.53, 17.58], [-5.87, 4.15, 17.58], [-5.87, 2.77, 19.54], [-7.82, 1.38, 19.54], [-7.82, -0.0, 21.49], [-5.87, 4.15, 21.49], [-5.87, 2.77, 23.45], [-7.82, 1.38, 23.45], [-7.81, 0.01, 25.43], [-5.88, 4.11, 25.45], [-5.88, 2.77, 27.46], [-7.8, 1.31, 27.47], [-7.76, -0.11, 29.46], [-9.76, -6.67, 29.29], [-5.86, 3.64, 6.59], [-3.9, 0.52, 6.62], [-1.95, -2.78, 7.84], [-7.81, 1.4, 7.83], [-3.9, -5.53, 9.76], [-1.95, -1.38, 9.76], [-1.95, -2.76, 11.72], [-3.91, -4.15, 11.71], [-3.91, -5.53, 13.67], [-1.96, -1.38, 13.67], [-1.96, -2.77, 15.63], [-3.91, -4.15, 15.63], [-3.91, -0.0, 17.58], [-1.96, -1.38, 17.58], [-1.96, -2.77, 19.54], [-3.91, -4.15, 19.54], [-3.91, -5.53, 21.49], [-1.96, -1.38, 21.49], [-1.96, -2.77, 23.45], [-3.91, -4.15, 23.45], [-3.91, -5.51, 25.44], [-1.95, -1.42, 25.43], [-1.91, -2.8, 27.41], [-3.9, -4.14, 27.45], [-3.94, -5.82, 29.28], [-1.92, -1.36, 29.34], [-1.95, -1.89, 6.59], [-7.81, 0.52, 6.62], [-5.86, -8.31, 7.84], [-3.9, -9.66, 7.83], [-3.9, 0.0, 9.76], [-5.86, -6.91, 9.76], [-5.86, -8.29, 11.72], [-3.91, 1.38, 11.71], [-3.91, -0.0, 13.67], [-5.87, -6.91, 13.67], [-5.87, -8.3, 15.63], [-3.91, 1.38, 15.63], [-7.82, -5.53, 17.58], [-5.87, -6.91, 17.58], [-5.87, -8.3, 19.54], [-3.91, 1.38, 19.54], [-3.91, -0.0, 21.49], [-5.87, -6.91, 21.49], [-5.87, -8.3, 23.45], [-3.91, 1.38, 23.45], [-3.9, -0.01, 25.39], [-5.88, -6.9, 25.38], [-5.93, -8.37, 27.24], [-3.95, 1.33, 27.37], [-3.81, 0.13, 29.4], [-6.09, -6.85, 29.03], [-5.86, -7.42, 6.59], [-3.9, -10.54, 6.62], [-9.77, -2.78, 7.84], [-7.81, -4.13, 7.83], [-11.72, -5.53, 9.76], [-9.77, -1.38, 9.76], [-9.77, -2.76, 11.72], [-3.91, -9.68, 11.71], [0.0, 0.0, 13.67], [-9.78, -1.38, 13.67], [-9.78, -2.77, 15.63], [-3.91, -9.68, 15.63], [-3.91, -5.53, 17.58], [-9.78, -1.38, 17.58], [-9.78, -2.77, 19.54], [-3.91, -9.68, 19.54], [0.0, 0.0, 21.49], [-9.78, -1.38, 21.49], [-9.78, -2.77, 23.45], [-3.91, -9.68, 23.45], [-0.0, -0.01, 25.41], [-9.79, -1.36, 25.41], [-9.81, -2.74, 27.36], [-3.94, -9.7, 27.39], [-3.95, -10.93, 29.44], [-9.7, -1.65, 29.52], [-9.77, -1.89, 6.59], [-7.81, -5.01, 6.62], [-2.89, 0.46, 53.89], [-4.84, -9.69, 52.87], [-7.75, 0.48, 51.57], [-1.95, -1.4, 51.56], [-4.86, -0.46, 50.34], [-2.9, -4.15, 50.47], [-8.76, 2.31, 49.1], [-2.9, 0.46, 49.08], [-9.74, -0.46, 47.82], [-3.88, -2.3, 47.82], [-2.9, 0.46, 46.54], [-8.76, 2.31, 46.56], [-6.81, 3.23, 45.28], [-4.85, -9.68, 45.26], [-7.79, 0.46, 44.0], [-1.92, -1.38, 44.0], [-4.85, -0.46, 42.72], [-2.9, -4.15, 42.74], [-8.76, 2.31, 41.45], [-2.9, 0.46, 41.44], [-9.74, -0.46, 40.18], [-3.88, -2.3, 40.18], [-2.9, 0.46, 38.9], [-8.76, 2.31, 38.91], [-6.81, 3.23, 37.63], [-4.85, -9.68, 37.62], [-7.79, 0.46, 36.36], [-1.92, -1.38, 36.36], [-4.96, -0.33, 35.15], [-2.84, -4.24, 35.12], [-8.66, 2.21, 33.87], [-2.84, 0.32, 33.93], [-5.17, 0.73, 32.11], [-7.99, 4.91, 32.61], [-2.1, -2.72, 31.11], [-7.67, 1.97, 30.92], [-6.8, -1.38, 53.89], [-4.84, -0.47, 52.87], [-3.84, -6.89, 51.57], [-5.86, -3.25, 51.56], [-8.77, -2.3, 50.34], [-6.81, -5.99, 50.47], [-4.85, -5.07, 49.1], [-6.81, -1.38, 49.08], [-5.83, -7.83, 47.82], [-7.79, -4.15, 47.82], [-6.81, -1.38, 46.54], [-4.85, -5.07, 46.56], [-2.9, -4.15, 45.28], [-4.85, -0.46, 45.26], [-3.88, -6.91, 44.0], [-5.83, -3.22, 44.0], [-8.76, -2.3, 42.72], [-6.81, -5.99, 42.74], [-4.85, -5.07, 41.45], [-6.81, -1.38, 41.44], [-5.83, -7.83, 40.18], [-7.79, -4.15, 40.18], [-6.81, -1.38, 38.9], [-4.85, -5.07, 38.91], [-2.9, -4.15, 37.63], [-4.85, -0.46, 37.62], [-3.88, -6.91, 36.36], [-5.83, -3.22, 36.36], [-8.75, -2.31, 35.07], [-6.92, -5.9, 35.11], [-4.84, -5.31, 33.99], [-6.87, -1.31, 33.8], [-9.72, -0.32, 32.38], [-4.08, -2.4, 33.09], [-4.99, -5.5, 31.58], [-4.74, -3.38, 30.3], [-10.71, -3.23, 53.89], [-8.75, -2.31, 52.87], [-3.84, 2.33, 51.57], [-9.77, -5.09, 51.56], [-4.86, -9.67, 50.34], [-6.81, 3.23, 50.47], [-8.76, -6.91, 49.1], [-10.72, -3.22, 49.08], [-5.83, 1.38, 47.82], [-7.79, 5.07, 47.82], [-10.72, -3.22, 46.54], [-8.76, -6.91, 46.56], [-6.81, -5.99, 45.28], [-8.76, -2.3, 45.26], [-3.88, 2.31, 44.0], [-9.74, -5.07, 44.0], [-4.85, -9.68, 42.72], [-6.81, 3.23, 42.74], [-8.76, -6.91, 41.45], [-10.72, -3.23, 41.44], [-5.83, 1.38, 40.18], [-7.79, 5.07, 40.18], [-10.72, -3.22, 38.9], [-8.76, -6.91, 38.91], [-6.81, -5.99, 37.63], [-8.76, -2.3, 37.62], [-3.88, 2.31, 36.36], [-9.74, -5.07, 36.36], [-4.84, -9.58, 34.97], [-6.76, 3.22, 35.1], [-8.72, -6.94, 33.71], [-10.59, -3.33, 33.76], [-4.38, -8.44, 31.3], [-7.8, -3.87, 32.26], [-5.65, 3.49, 31.34], [-7.13, -7.02, 31.36]], "relaxed_positions_A": [[-5.86, -2.78, 7.84], [-3.9, -4.13, 7.83], [-7.81, -5.53, 9.76], [-5.86, -1.38, 9.76], [-5.86, -2.76, 11.72], [-7.82, -4.15, 11.71], [-7.82, -5.53, 13.67], [-5.87, -1.38, 13.67], [-5.87, -2.77, 15.63], [-7.82, -4.15, 15.63], [-7.82, 0.0, 17.58], [-5.87, -1.38, 17.58], [-5.87, -2.77, 19.54], [-7.82, -4.15, 19.54], [-7.82, -5.53, 21.49], [-5.87, -1.38, 21.49], [-5.87, -2.77, 23.45], [-7.82, -4.15, 23.45], [-7.83, -5.54, 25.38], [-5.85, -1.33, 25.34], [-5.85, -2.67, 27.28], [-7.81, -4.02, 27.21], [-7.87, -5.1, 29.29], [-5.76, -1.37, 29.34], [-5.86, -1.89, 6.59], [-3.9, -5.01, 6.62], [-5.86, 2.75, 7.84], [-3.9, 1.4, 7.83], [-7.81, 0.0, 9.76], [-9.77, -6.91, 9.76], [-5.86, 2.77, 11.72], [-7.82, 1.38, 11.71], [-7.82, 0.0, 13.67], [-5.87, 4.15, 13.67], [-5.87, 2.77, 15.63], [-7.82, 1.38, 15.63], [-7.82, 5.53, 17.58], [-5.87, 4.15, 17.58], [-5.87, 2.77, 19.54], [-7.82, 1.38, 19.54], [-7.82, 0.0, 21.49], [-5.87, 4.15, 21.49], [-5.87, 2.77, 23.45], [-7.82, 1.38, 23.45], [-7.82, 0.01, 25.41], [-5.87, 4.11, 25.44], [-5.83, 2.76, 27.44], [-7.8, 1.36, 27.42], [-7.79, -0.12, 29.3], [-9.7, -6.65, 29.23], [-5.86, 3.64, 6.59], [-3.9, 0.52, 6.62], [-1.95, -2.78, 7.84], [-7.81, 1.4, 7.83], [-3.9, -5.53, 9.76], [-1.95, -1.38, 9.76], [-1.95, -2.76, 11.72], [-3.91, -4.15, 11.71], [-3.91, -5.53, 13.67], [-1.96, -1.38, 13.67], [-1.96, -2.77, 15.63], [-3.91, -4.15, 15.63], [-3.91, 0.0, 17.58], [-1.96, -1.38, 17.58], [-1.96, -2.77, 19.54], [-3.91, -4.15, 19.54], [-3.91, -5.53, 21.49], [-1.96, -1.38, 21.49], [-1.96, -2.77, 23.45], [-3.91, -4.15, 23.45], [-3.92, -5.51, 25.43], [-1.95, -1.4, 25.42], [-1.93, -2.78, 27.39], [-3.92, -4.1, 27.39], [-3.9, -5.72, 29.23], [-1.91, -1.46, 29.4], [-1.95, -1.89, 6.59], [-7.81, 0.52, 6.62], [-5.86, -8.31, 7.84], [-3.9, -9.66, 7.83], [-3.9, 0.0, 9.76], [-5.86, -6.91, 9.76], [-5.86, -8.29, 11.72], [-3.91, 1.38, 11.71], [-3.91, 0.0, 13.67], [-5.87, -6.91, 13.67], [-5.87, -8.3, 15.63], [-3.91, 1.38, 15.63], [-7.82, -5.53, 17.58], [-5.87, -6.91, 17.58], [-5.87, -8.3, 19.54], [-3.91, 1.38, 19.54], [-3.91, 0.0, 21.49], [-5.87, -6.91, 21.49], [-5.87, -8.3, 23.45], [-3.91, 1.38, 23.45], [-3.89, 0.01, 25.4], [-5.87, -6.91, 25.41], [-5.93, -8.42, 27.31], [-3.94, 1.27, 27.44], [-3.8, 0.05, 29.51], [-6.07, -6.68, 28.92], [-5.86, -7.42, 6.59], [-3.9, -10.54, 6.62], [-9.77, -2.78, 7.84], [-7.81, -4.13, 7.83], [-11.72, -5.53, 9.76], [-9.77, -1.38, 9.76], [-9.77, -2.76, 11.72], [-3.91, -9.68, 11.71], [0.0, 0.0, 13.67], [-9.78, -1.38, 13.67], [-9.78, -2.77, 15.63], [-3.91, -9.68, 15.63], [-3.91, -5.53, 17.58], [-9.78, -1.38, 17.58], [-9.78, -2.77, 19.54], [-3.91, -9.68, 19.54], [0.0, 0.0, 21.49], [-9.78, -1.38, 21.49], [-9.78, -2.77, 23.45], [-3.91, -9.68, 23.45], [0.01, -0.01, 25.41], [-9.79, -1.36, 25.41], [-9.81, -2.74, 27.35], [-3.92, -9.72, 27.4], [-3.93, -11.0, 29.44], [-9.71, -1.61, 29.49], [-9.77, -1.89, 6.59], [-7.81, -5.01, 6.62], [-2.91, 0.37, 53.85], [-4.86, -9.78, 52.83], [-7.77, 0.39, 51.53], [-1.97, -1.5, 51.53], [-4.87, -0.55, 50.31], [-2.91, -4.24, 50.43], [-8.78, 2.21, 49.06], [-2.91, 0.37, 49.04], [-9.76, -0.55, 47.78], [-3.89, -2.4, 47.78], [-2.91, 0.37, 46.51], [-8.78, 2.21, 46.52], [-6.82, 3.13, 45.24], [-4.87, -9.77, 45.23], [-7.8, 0.37, 43.96], [-1.94, -1.48, 43.96], [-4.87, -0.55, 42.69], [-2.91, -4.24, 42.7], [-8.78, 2.21, 41.42], [-2.91, 0.37, 41.41], [-9.76, -0.55, 40.14], [-3.89, -2.4, 40.14], [-2.91, 0.37, 38.87], [-8.78, 2.21, 38.88], [-6.82, 3.13, 37.6], [-4.87, -9.77, 37.58], [-7.8, 0.37, 36.32], [-1.94, -1.48, 36.32], [-4.9, -0.53, 35.13], [-2.89, -4.29, 35.07], [-8.75, 2.24, 33.8], [-2.82, 0.16, 33.86], [-5.24, 0.75, 32.28], [-7.91, 4.86, 32.56], [-1.89, -2.98, 31.1], [-7.44, 2.02, 30.7], [-6.82, -1.48, 53.85], [-4.86, -0.57, 52.83], [-3.86, -6.98, 51.53], [-5.88, -3.34, 51.53], [-8.78, -2.4, 50.31], [-6.82, -6.09, 50.43], [-4.87, -5.16, 49.06], [-6.82, -1.47, 49.04], [-5.84, -7.93, 47.78], [-7.8, -4.24, 47.78], [-6.82, -1.47, 46.51], [-4.87, -5.16, 46.52], [-2.91, -4.24, 45.24], [-4.87, -0.56, 45.23], [-3.89, -7.01, 43.96], [-5.85, -3.32, 43.96], [-8.78, -2.4, 42.69], [-6.82, -6.08, 42.7], [-4.87, -5.16, 41.42], [-6.82, -1.48, 41.41], [-5.84, -7.93, 40.14], [-7.8, -4.24, 40.14], [-6.82, -1.47, 38.87], [-4.87, -5.16, 38.88], [-2.91, -4.24, 37.6], [-4.87, -0.56, 37.58], [-3.89, -7.01, 36.32], [-5.85, -3.32, 36.32], [-8.79, -2.37, 35.08], [-6.96, -5.96, 35.08], [-4.87, -5.37, 33.93], [-6.87, -1.41, 33.8], [-9.61, -0.39, 32.41], [-4.1, -2.5, 32.82], [-4.92, -5.56, 31.51], [-5.67, -3.54, 30.35], [-10.73, -3.32, 53.85], [-8.77, -2.41, 52.83], [-3.86, 2.23, 51.53], [-9.79, -5.19, 51.53], [-4.87, -9.77, 50.31], [-6.82, 3.13, 50.43], [-8.78, -7.01, 49.06], [-10.73, -3.32, 49.04], [-5.84, 1.29, 47.78], [-7.8, 4.98, 47.78], [-10.73, -3.32, 46.51], [-8.78, -7.01, 46.52], [-6.82, -6.08, 45.24], [-8.78, -2.4, 45.23], [-3.89, 2.21, 43.96], [-9.76, -5.16, 43.96], [-4.87, -9.77, 42.69], [-6.82, 3.13, 42.7], [-8.78, -7.01, 41.42], [-10.73, -3.32, 41.41], [-5.84, 1.29, 40.14], [-7.8, 4.98, 40.14], [-10.73, -3.32, 38.87], [-8.78, -7.01, 38.88], [-6.82, -6.08, 37.6], [-8.78, -2.4, 37.58], [-3.89, 2.21, 36.32], [-9.76, -5.16, 36.32], [-4.87, -9.69, 34.95], [-6.75, 3.09, 35.04], [-8.7, -7.04, 33.64], [-10.64, -3.37, 33.75], [-4.29, -8.46, 31.2], [-7.94, -4.02, 32.43], [-5.48, 3.44, 31.24], [-7.01, -7.03, 31.32]], "largest_force_eV_per_A": 0.043}, "notes_on_the_results": {"warnings": ["Alone, the slab of SiGe has states deep in its gap, as a face that isn't fully reconstructed does. Its bare levels, the dipole and the work may therefore be far from a real surface's, and so may the line-up where the crystals hardly bond.", "The slab of SrAgP carries a field, by which its levels are put 0.18 eV higher at the interface than in its middle. The values are less sure for that.", "The joined cell has next to no gap in r²SCAN, so the offsets depend on how the states there are filled.", "The joined cell has rearranged, moving an atom of Ag in SrAgP by 2.9 Å, and another search could end elsewhere.", "The crystals have begun to react or mix, and the values include that. These atoms have lost at least half of their shortest bonds to their own crystal, and are bonded to the other: 1 Ag of SrAgP (from P to Si) and 1 Sr of SrAgP (from P to Ge)."]}, "run_times": ["structure search with the learned potential PET-MAD and D3 (238 atoms): 588 s on 16 vCPUs (AMD EPYC).", "r²SCAN+rVV10 potentials and edges of a bulk crystal in our DFT code, 2 runs (2 to 6 atoms): 3 to 4 s each on 16 vCPUs (AMD EPYC).", "HSE06 band edges of a bulk crystal in our DFT code, 2 runs (2 to 6 atoms): 4 to 20 s each on 16 vCPUs (AMD EPYC, Intel Xeon).", "r²SCAN+rVV10 relaxation of a slab in our DFT code, 3 runs (108 to 238 atoms): 99 to 1,235 s each on 16 vCPUs (AMD EPYC, Intel Xeon).", "r²SCAN+rVV10 single point of a slab in our DFT code, 3 runs (108 to 238 atoms): 57 to 311 s each on 16 vCPUs (AMD EPYC, Intel Xeon)."]}